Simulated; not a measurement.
{"formula": "Ca5Ge2N6", "space_group": "C2/m", "property": "effective masses", "method": {"name": "r²SCAN without spin–orbit coupling or phonons, as the bare bands' conductivity masses, averaged over each edge's carriers at 300 K", "program": "The DFT code and BoltzTraP2 26.3.1", "known_error": "In our tests against HSE06 with spin–orbit coupling, r²SCAN's mean masses were 8% off for the electrons of 12 semiconductors and 13% off for the holes of nine, which were mostly too light."}, "notes": ["A carrier's mass is the harmonic mean over directions.", "The distance to the next band is the least at one k-point, among the states within 0.1 eV of the edge.", "Coordinates of k are in the reciprocal axes of the conventional cell.", "The remaining notes are on the crystal's structure and ground state.", "The gap in r²SCAN is typically 20 to 30% too narrow, by our tests."], "caution": "The crystal's structure or ground state is in some doubt; see the notes after the results.", "structure": {"cell": {"a": 6.337, "b": 10.25, "c": 12.065, "beta": 97.84}, "sites": [["Ca", "4g", 0, 0.1917, 0], ["Ca", "4h", 0, 0.2504, 0.5], ["Ca", "4i", 0.0896, 0, 0.7086], ["Ca", "8j", 0.0562, 0.3251, 0.7608], ["Ge", "4i", 0.3108, 0, 0.4323], ["Ge", "4i", 0.3424, 0, 0.9243], ["N", "4i", 0.3488, 0, 0.0826], ["N", "4i", 0.3923, 0, 0.5936], ["N", "8j", 0.1854, 0.1507, 0.3714], ["N", "8j", 0.2362, 0.1537, 0.86]], "relaxed_in": "r²SCAN", "starting_structure": "a guess, made by putting other elements into another crystal's structure, and relaxing or resizing it with learned potentials"}, "values": {"electron_mass_mₑ": 0.36, "electron_masses_by_direction_mₑ": {"at 25° from the normal to the bc plane": 0.32, "along b": 0.37, "along [10−1]": 0.39}, "electron_density_of_states_mass_mₑ": 0.35, "effective_density_of_conduction_states_at_300_K_per_cm3": 5.1e+18, "conduction_bottom_at": "Γ", "distance_to_the_next_conduction_band_eV": 0.75, "hole_mass_mₑ": 2.2, "hole_masses_by_direction_mₑ": {"along b": 1.3, "at 24° from the normal to the bc plane": 2.1, "at 2° from [10−1]": 6.9}, "hole_density_of_states_mass_mₑ": 3.6, "effective_density_of_valence_states_at_300_K_per_cm3": 1.7e+20, "valence_top_at": "near k = (0.28, 1, −0.29)", "distance_to_the_next_valence_band_eV": 0.03}, "ground_state": {"method": "r²SCAN", "program": "dft", "energy_above_hull_meV_per_atom": 0, "magnetic_order": "none"}, "notes_on_the_results": {"notes": ["The remaining notes are on the crystal's structure and ground state.", "Learned potentials relaxed some other structures of this formula and put them higher, and DFT didn't calculate them, so one may still be lower."]}, "run_times": {"this_property": ["r²SCAN single point with band energies, 6 runs (26 atoms, 32 k-points): from 14 s (bands at 44 k-points) to 54 s (bands at 287 k-points) on 16 vCPUs (AMD EPYC), summing to 3.0 min.", "r²SCAN single point with band energies (26 atoms, 32 k-points, bands at 1 k-point): 20 s on 4 vCPUs (AMD EPYC).", "BoltzTraP2, band interpolation and Boltzmann transport (26 atoms, 8 bands, 615 irreducible k-points): 23 s on 4 vCPUs (AMD EPYC).", "Together these used 51 vCPU-minutes."]}}